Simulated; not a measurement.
{"formula": "Zn2(TeO3)F2", "space_group": "Pnma", "property": "effective masses", "method": {"name": "r²SCAN without spin–orbit coupling or phonons, as the bare bands' conductivity masses, averaged over each edge's carriers at 300 K", "program": "The DFT code and BoltzTraP2 26.3.1", "known_error": "We have no test on bands as narrow as its holes', whose masses depend strongly on the functional, and whose real carriers often hop as small polarons, while in our tests the electrons' masses of 12 semiconductors were 8% off HSE06's."}, "notes": ["A carrier's mass is the harmonic mean over directions.", "The distance to the next band is the least at one k-point, among the states within 0.1 eV of the edge.", "Spin–orbit coupling on its heavy atoms can change the masses markedly.", "Coordinates of k are in the reciprocal axes of the conventional cell.", "The remaining notes are on the crystal's structure and ground state.", "The gap in r²SCAN is typically 20 to 30% too narrow, by our tests."], "caution": "Some of these results are doubtful; see the notes after them.", "structure": {"cell": {"a": 7.452, "b": 10.166, "c": 5.246}, "sites": [["Zn", "8d", 0.0835, 0.0694, 0.2415], ["Te", "4c", 0.3003, 0.25, 0.6851], ["O", "4c", 0.1489, 0.25, 0.3896], ["O", "8d", 0.0413, 0.6166, 0.086], ["F", "8d", 0.162, 0.5421, 0.5701]], "relaxed_in": "r²SCAN", "starting_structure": "a guess, made by putting other elements into another crystal's structure, and relaxing or resizing it with learned potentials"}, "values": {"electron_mass_mₑ": 1.8, "electron_masses_by_direction_mₑ": {"along a": 0.97, "along b": 2.5, "along c": 3.7}, "electron_density_of_states_mass_mₑ": 5.2, "effective_density_of_conduction_states_at_300_K_per_cm3": 3e+20, "conduction_bottom_at": "zone-boundary point k = (0, 0.5, 0.5)", "distance_to_the_next_conduction_band_eV": 0.0, "hole_mass_mₑ": 4.2, "hole_masses_by_direction_mₑ": {"along b": 2.7, "along a": 3.3, "along c": 24}, "hole_density_of_states_mass_mₑ": 12, "effective_density_of_valence_states_at_300_K_per_cm3": 1e+21, "valence_top_at": "near k = (0, 0.35, 0.21)", "distance_to_the_next_valence_band_eV": 0.0}, "ground_state": {"method": "r²SCAN", "program": "dft", "energy_above_hull_meV_per_atom": 0, "magnetic_order": "none"}, "notes_on_the_results": {"notes": ["Two bands meet at the conduction bottom, to within 5 meV.", "HSE06 puts the valence top at zone-boundary point k = (0, 0.5, 0.5), so the holes' masses may differ from these."]}, "run_times": {"this_property": ["r²SCAN single point with band energies, 6 runs (32 atoms, 45 k-points): from 14 s (bands at 36 k-points) to 69 s (bands at 320 k-points) on 16 vCPUs (AMD EPYC), summing to 4.2 min.", "r²SCAN single point with band energies (32 atoms, 45 k-points, bands at 2 k-points): 28 s on 4 vCPUs (AMD EPYC).", "BoltzTraP2, band interpolation and Boltzmann transport (32 atoms, 10 bands, 580 irreducible k-points): 15 s on 4 vCPUs (AMD EPYC).", "Together these used 70 vCPU-minutes."]}}